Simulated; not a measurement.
{"material": "Pm-3n Nb₃Sn(110) on R-3c TeO₃(01-12)", "family": "metals on semiconductors and insulators", "design": {"substrate": "TeO3", "film": "Nb3Sn", "fit": 1}, "method": "One abrupt interface between two stoichiometric slabs in vacuum, at 0 K, with the film strained to the substrate. Indices are on the axes of each space group's standard setting. Each crystal was relaxed beforehand in r²SCAN+rVV10 in VASP. The learned potential PET-MAD ranked its faces and endings, and with D3 chose the arrangement, and but for magnetic metals and some other magnets set the film's thinning and inner displacements and each slab's far face, which DFT holds as they are. r²SCAN+rVV10 in our DFT code (PAW, 480 eV, dipole correction) relaxed up to 6 Å on each side of the interface, and the same atoms of each slab alone, for up to three pairs of endings. The values are those of the pair with the highest work of separation less the cost of its two cuts, which is the potential's less what the bare slabs gain in DFT. Band edges are those of the unstrained bulk crystals in HSE06, plus any spin–orbit shift from r²SCAN in VASP, lined up by the atoms' potentials in each slab's middle, and followed to the interface along any field there.", "check_against_measurements": {"summary": "The barriers were compared with published measurements on 249 pairs, whatever face was measured and with a pair's two barriers related by its measured gap, and were 0.45 eV off for electrons and 0.53 for holes (root mean square), with the largest misses on wide gaps. Their differences between two substrates under one metal beat predicting none, though for electrons only narrowly without the gaps of over 5 eV, but those between two metals on one substrate didn't: they were 0.44 eV off against 0.38, though 70% of those measured at 0.2 eV or more had the right sign. The works were compared with those of 62 pairs, mostly from liquid drops on ceramics or glass and then raised by 28% (the median by which the solid metals' calculated surface energies exceed their liquids' measured surface tensions), and were 0.76 J/m² too high on average, most of all on nitrides, SiC and diamond, and their differences were worse than predicting none (1.04 against 0.54 J/m²). The dipole is unchecked. Where two metals' barriers were calculated to differ by 0.65 eV or more, the measured difference was typically a third of that, so a ranking of metals is the calculation's, and may not hold in real contacts. The 25 electron barriers that were calculated at 0.6 eV or less, with 1.5 eV or more for holes, were 0.5 eV too low on average. About a fifth of the library was added after this comparison: most of its magnets, ordered alloys and semimetals, every crystal of over 24 atoms, and those with Pr, Nd or a noble gas. Eleven electron barriers with those metals, seven of them Cr's, were then 0.77 eV off, or 0.43 without Cr on BN, which was 2.2 eV too low. Three more were stopped unfinished.", "properties": {"electron barrier": {"bar": "missed, with an error in a change of substrate of 0.63 eV, against a bar of 0.40 and 1.31 for predicting no change", "least_change_taken_as_resolved": "0.65 eV"}, "hole barrier": {"bar": "missed, with an error in a change of substrate of 0.80 eV, against a bar of 0.40 and 1.71 for predicting no change", "least_change_taken_as_resolved": "0.8 eV"}}, "failed": {"a barrier's change between two metals on one substrate": "an error of 0.44 eV, against a bar of 0.40 and 0.38 for predicting no change", "work of separation": "an error in a change of 1.04 J/m², against a bar of 0.45 and 0.54 for predicting no change"}}, "known_limit": "Against measurements of liquid metals on crystals with a gap, this method's works of separation did worse than predicting no change. They are those of ideal, clean faces, and can be many times the measured ones, above all on diamond, SiC and nitrides. Our DFT code often warns that a k-mesh, which is shifted off Γ, lacks the crystal's symmetry. For 107 bulk crystals with that warning, the HSE06 gaps were within 0.1 eV of VASP's. Its effect on the slabs is untested.", "warnings": ["Nothing tests how far the two crystals would react in time, or whether this interface could be grown. Other faces, endings or oxygen contents can give very different values."], "caution": "Some of these results are doubtful; see the notes after them.", "substrate": {"formula": "TeO3", "space_group": "R-3c", "lattice_lengths_A": [4.883, 4.883, 13.041], "face": "(01-12)", "cells_in_the_ending": 1, "outer_planes_before_relaxing": "O, O₂ at 1.3 Å, Te₂ at 1.8 Å, O₂ at 2.3 Å (the cut goes through a plane of O₂, and leaves it partly filled, with O)", "on_the_relaxed_bare_face": "each element's outermost atom lies at a depth of 0.0 Å for O and 1.7 Å for Te", "hse06_gap_eV": 3.15, "r2scan_rvv10_gap_without_spin_orbit_coupling_eV": 2.13, "spin_orbit_coupling_included": true, "bare_ionisation_energy_eV": 11.22, "bare_electron_affinity_eV": 8.07}, "film": {"formula": "Nb3Sn", "space_group": "Pm-3n", "lattice_lengths_A": [5.291, 5.291, 5.291], "face": "(110)", "cells_in_the_ending": 1, "outer_planes_before_relaxing": "Sn₂, Nb₂ at 0.9 Å, Nb₂ at 1.9 Å, Nb₂ at 2.8 Å", "on_the_relaxed_bare_face": "each element's outermost atom lies at a depth of 0.0 Å for Sn and 0.9 Å for Nb", "note": "The lattice lengths are the unstrained crystal's, and the bare levels the strained film's.", "bare_work_function_eV": 4.6}, "fit": "2 cells of Nb₃Sn(110) on 3 of TeO₃(01-12), with [001] along [01-1-1], in 75.9 Å² and 208 atoms; the film is strained by −2.1% and −2.1% in the plane and +2.1% along its normal", "values": {"electron_barrier_eV": -0.31, "hole_barrier_eV": 3.46, "work_of_separation_J_per_m2": 4.08, "shortest_distance_across_A": 2.0, "interface_dipole_eV": -3.15}, "standard_errors": {"electron_barrier_eV": 0.31, "hole_barrier_eV": 0.31, "interface_dipole_eV": 0.31}, "definitions": {"electron_barrier_eV": "The substrate's conduction edge less the Fermi level.", "hole_barrier_eV": "The Fermi level less the substrate's valence edge.", "work_of_separation_J_per_m2": "The energy to part the interface into two relaxed slabs, with the film still strained.", "shortest_distance_across_A": "The shortest distance between an atom of the substrate and one of the film.", "interface_dipole_eV": "How far joining raises the film's levels against the substrate's, from where a common vacuum level puts them.", "standard_errors": "Rough allowances for tied endings, a field in a slab, charge in r²SCAN's bands or a semimetal's gap on the k-mesh. They aren't statistical, and leave out the method's own error."}, "search": ["the learned potential PET-MAD, with D3's dispersion, relaxed 32 placings of 3 pairs of endings, and has a work of separation of 4.68 J/m² for this one", "TeO₃ ends, before relaxing and in one cell of its face, in O, O₂ at 1.3 Å, Te₂ at 1.8 Å, O₂ at 2.3 Å (the cut goes through a plane of O₂, and leaves it partly filled, with O)", "Nb₃Sn ends, before relaxing and in one cell of its face, in Sn₂, Nb₂ at 0.9 Å, Nb₂ at 1.9 Å, Nb₂ at 2.8 Å"], "other_endings": [], "bonding": "shortest distance across 2.00 Å (Nb–O, the film's atom first); contacts within 1.17 times their covalent radii and 0.7 Å of both atoms' shortest: Nb–O 15.8 per nm² at 2.00–2.22 Å, Sn–O 9.2 per nm² at 2.07–2.27 Å", "structure": {"cell_A": [[0.0, 5.181, 0.0], [-14.649, 0.0, 0.0], [0.0, 0.0, 50.4]], "symbols": "O O O Te Te O O O O O O Te Te O O O O O O Te Te O O O O O O Te Te O O O O O O Te Te O O O O O O Te Te O O O O O O Te Te O O O O O O Te Te O O O O O O Te Te O O O O O O Te Te O O O O O O Te Te O O O O O O Te Te O O O O O O Te Te O O O O O O Te Te O O O O O O Te Te O O O O O O Te Te O O O O O O Te Te O O O O O O Te Te O O O Nb Nb Nb Nb Nb Nb Sn Sn Nb Nb Nb Nb Nb Nb Sn Sn Nb Nb Nb Nb Nb Nb Sn Sn Nb Nb Nb Nb Nb Nb Sn Sn Nb Nb Nb Nb Nb Nb Sn Sn Nb Nb Nb Nb Nb Nb Sn Sn Nb Nb Nb Nb Nb Nb Sn Sn Nb Nb Nb Nb Nb Nb Sn Sn", "substrate_atoms": 144, "positions_from_the_learned_potential_A": [[-7.96, 4.13, 6.83], [-5.63, 5.04, 8.1], [-6.3, 2.42, 8.0], [-7.31, 4.05, 8.51], [-9.78, 1.45, 8.85], [-8.86, 3.06, 9.23], [-8.12, 0.57, 9.14], [-5.68, 1.29, 10.54], [-6.63, 3.9, 10.37], [-8.2, 2.1, 11.71], [-8.91, 4.71, 11.7], [-9.76, 1.15, 12.29], [-7.32, 3.75, 12.21], [-6.45, 0.19, 12.76], [-5.76, 2.78, 12.76], [-8.01, 3.6, 14.04], [-9.08, 1.01, 14.04], [-5.76, 4.43, 15.31], [-6.45, 1.84, 15.31], [-7.32, 3.46, 15.81], [-9.77, 0.87, 15.81], [-8.89, 2.49, 16.31], [-8.2, 5.08, 16.31], [-5.57, 0.72, 17.59], [-6.64, 3.31, 17.59], [-8.2, 1.55, 18.86], [-8.89, 4.14, 18.86], [-9.77, 0.58, 19.36], [-7.32, 3.17, 19.36], [-6.45, 4.79, 19.86], [-5.76, 2.2, 19.86], [-8.01, 3.02, 21.13], [-9.08, 0.43, 21.13], [-5.76, 3.85, 22.41], [-6.45, 1.26, 22.41], [-7.33, 2.89, 22.87], [-9.75, 0.3, 22.93], [-8.87, 1.91, 23.47], [-8.18, 4.51, 23.44], [-5.53, 0.22, 24.69], [-6.61, 2.77, 24.69], [-7.82, 0.54, 25.84], [-9.07, 3.27, 25.69], [-9.48, 4.96, 26.57], [-7.5, 2.39, 26.31], [-6.05, 3.45, 28.87], [-7.01, 1.06, 28.9], [-8.51, 4.17, 28.1], [-3.07, 4.13, 6.83], [-0.75, 5.04, 8.1], [-1.41, 2.42, 8.0], [-2.43, 4.05, 8.51], [-4.9, 1.45, 8.85], [-3.97, 3.06, 9.23], [-3.23, 0.57, 9.14], [-0.8, 1.29, 10.54], [-1.75, 3.9, 10.37], [-3.31, 2.1, 11.71], [-4.03, 4.71, 11.7], [-4.88, 1.15, 12.29], [-2.44, 3.75, 12.21], [-1.56, 0.19, 12.76], [-0.88, 2.78, 12.76], [-3.13, 3.6, 14.04], [-4.2, 1.01, 14.04], [-0.88, 4.43, 15.31], [-1.56, 1.84, 15.31], [-2.44, 3.46, 15.81], [-4.88, 0.87, 15.81], [-4.01, 2.49, 16.31], [-3.32, 5.08, 16.31], [-0.69, 0.72, 17.59], [-1.76, 3.31, 17.59], [-3.32, 1.55, 18.86], [-4.01, 4.14, 18.86], [-4.88, 0.58, 19.36], [-2.44, 3.17, 19.36], [-1.56, 4.79, 19.86], [-0.88, 2.2, 19.86], [-3.13, 3.02, 21.13], [-4.2, 0.43, 21.13], [-0.88, 3.85, 22.41], [-1.56, 1.26, 22.41], [-2.46, 2.89, 22.89], [-4.87, 0.3, 22.88], [-3.98, 1.9, 23.5], [-3.32, 4.5, 23.51], [-0.78, 0.15, 24.75], [-1.79, 2.72, 24.8], [-3.24, 0.83, 26.31], [-4.52, 3.35, 26.21], [-5.01, 5.16, 26.49], [-2.55, 2.65, 26.51], [-13.67, 3.18, 29.03], [-0.94, 1.72, 27.34], [-3.56, 1.95, 29.97], [-12.84, 4.13, 6.83], [-10.51, 5.04, 8.1], [-11.18, 2.42, 8.0], [-12.2, 4.05, 8.51], [-0.01, 1.45, 8.85], [-13.74, 3.06, 9.23], [-13.0, 0.57, 9.14], [-10.56, 1.29, 10.54], [-11.51, 3.9, 10.37], [-13.08, 2.1, 11.71], [-13.79, 4.71, 11.7], [-14.64, 1.15, 12.29], [-12.21, 3.75, 12.21], [-11.33, 0.19, 12.76], [-10.64, 2.78, 12.76], [-12.89, 3.6, 14.04], [-13.96, 1.01, 14.04], [-10.64, 4.43, 15.31], [-11.33, 1.84, 15.31], [-12.21, 3.46, 15.81], [0.0, 0.87, 15.81], [-13.77, 2.49, 16.31], [-13.09, 5.08, 16.31], [-10.45, 0.72, 17.59], [-11.52, 3.31, 17.59], [-13.09, 1.55, 18.86], [-13.77, 4.14, 18.86], [0.0, 0.58, 19.36], [-12.21, 3.17, 19.36], [-11.33, 4.79, 19.86], [-10.64, 2.2, 19.86], [-12.89, 3.02, 21.13], [-13.96, 0.43, 21.13], [-10.64, 3.85, 22.41], [-11.33, 1.26, 22.41], [-12.22, 2.88, 22.89], [-14.64, 0.3, 22.9], [-13.78, 1.91, 23.51], [-13.09, 4.51, 23.49], [-10.37, 0.24, 24.92], [-11.49, 2.73, 24.72], [-13.08, 0.71, 26.01], [-13.82, 3.34, 25.95], [-0.04, 5.02, 26.45], [-12.24, 2.43, 26.41], [-11.16, 4.4, 27.36], [-9.58, 1.49, 27.5], [-13.19, 0.55, 29.07], [-8.96, 4.6, 43.57], [-11.02, 2.02, 43.57], [-13.65, 3.32, 42.67], [-13.65, 0.72, 42.67], [-10.86, 4.61, 41.98], [-9.12, 2.02, 41.98], [-11.81, 2.02, 40.81], [-0.84, 4.61, 40.81], [-12.71, 4.61, 39.95], [-14.59, 2.02, 39.95], [-9.99, 3.31, 38.96], [-9.99, 0.72, 38.96], [-14.58, 4.61, 38.06], [-12.72, 2.02, 38.06], [-0.83, 2.02, 37.08], [-11.82, 4.61, 37.07], [-9.06, 4.61, 36.09], [-10.92, 2.01, 36.09], [-13.66, 3.31, 35.16], [-13.65, 0.72, 35.16], [-10.89, 4.6, 34.26], [-9.02, 2.03, 34.24], [-11.84, 2.01, 33.35], [-0.81, 4.58, 33.28], [-12.75, 4.59, 32.31], [-14.52, 1.99, 32.27], [-10.01, 3.3, 31.57], [-10.02, 0.7, 31.6], [-14.46, 4.63, 30.37], [-12.62, 2.03, 30.43], [-0.84, 2.06, 29.48], [-11.39, 4.63, 29.52], [-1.64, 4.6, 43.57], [-3.69, 2.02, 43.57], [-6.33, 3.32, 42.67], [-6.33, 0.72, 42.67], [-3.54, 4.61, 41.98], [-1.79, 2.02, 41.98], [-4.49, 2.02, 40.81], [-8.17, 4.61, 40.81], [-5.39, 4.61, 39.95], [-7.27, 2.02, 39.95], [-2.67, 3.31, 38.96], [-2.67, 0.72, 38.96], [-7.25, 4.61, 38.06], [-5.4, 2.02, 38.06], [-8.16, 2.02, 37.08], [-4.5, 4.61, 37.07], [-1.74, 4.61, 36.09], [-3.59, 2.01, 36.09], [-6.33, 3.31, 35.16], [-6.33, 0.72, 35.16], [-3.61, 4.62, 34.16], [-1.77, 2.0, 34.21], [-4.55, 2.05, 33.23], [-8.09, 4.62, 33.27], [-5.46, 4.63, 32.15], [-7.27, 2.04, 32.19], [-2.62, 3.35, 31.34], [-2.61, 0.75, 31.47], [-7.4, 4.55, 30.0], [-5.6, 1.95, 30.08], [-8.89, 1.96, 29.44], [-4.25, 4.7, 29.38]], "relaxed_positions_A": [[-7.96, 4.13, 6.83], [-5.63, 5.04, 8.1], [-6.3, 2.42, 8.0], [-7.31, 4.05, 8.51], [-9.78, 1.45, 8.85], [-8.86, 3.06, 9.23], [-8.12, 0.57, 9.14], [-5.68, 1.29, 10.54], [-6.63, 3.9, 10.37], [-8.2, 2.1, 11.71], [-8.91, 4.71, 11.7], [-9.76, 1.15, 12.29], [-7.32, 3.75, 12.21], [-6.45, 0.19, 12.76], [-5.76, 2.78, 12.76], [-8.01, 3.6, 14.04], [-9.08, 1.01, 14.04], [-5.76, 4.43, 15.31], [-6.45, 1.84, 15.31], [-7.32, 3.46, 15.81], [-9.77, 0.87, 15.81], [-8.89, 2.49, 16.31], [-8.2, 5.08, 16.31], [-5.57, 0.72, 17.59], [-6.64, 3.31, 17.59], [-8.2, 1.55, 18.86], [-8.89, 4.14, 18.86], [-9.77, 0.58, 19.36], [-7.32, 3.17, 19.36], [-6.45, 4.79, 19.86], [-5.76, 2.2, 19.86], [-8.01, 3.02, 21.13], [-9.08, 0.43, 21.13], [-5.76, 3.85, 22.41], [-6.45, 1.26, 22.41], [-7.32, 2.88, 22.88], [-9.76, 0.29, 22.94], [-8.88, 1.92, 23.42], [-8.18, 4.51, 23.39], [-5.46, 0.23, 24.7], [-6.65, 2.79, 24.67], [-7.85, 0.6, 25.7], [-9.05, 3.31, 25.64], [-9.41, 4.98, 26.51], [-7.52, 2.39, 26.32], [-5.98, 3.41, 29.04], [-6.93, 1.02, 29.05], [-8.35, 4.23, 27.95], [-3.07, 4.13, 6.83], [-0.75, 5.04, 8.1], [-1.41, 2.42, 8.0], [-2.43, 4.05, 8.51], [-4.9, 1.45, 8.85], [-3.97, 3.06, 9.23], [-3.23, 0.57, 9.14], [-0.8, 1.29, 10.54], [-1.75, 3.9, 10.37], [-3.31, 2.1, 11.71], [-4.03, 4.71, 11.7], [-4.88, 1.15, 12.29], [-2.44, 3.75, 12.21], [-1.56, 0.19, 12.76], [-0.88, 2.78, 12.76], [-3.13, 3.6, 14.04], [-4.2, 1.01, 14.04], [-0.88, 4.43, 15.31], [-1.56, 1.84, 15.31], [-2.44, 3.46, 15.81], [-4.88, 0.87, 15.81], [-4.01, 2.49, 16.31], [-3.32, 5.08, 16.31], [-0.69, 0.72, 17.59], [-1.76, 3.31, 17.59], [-3.32, 1.55, 18.86], [-4.01, 4.14, 18.86], [-4.88, 0.58, 19.36], [-2.44, 3.17, 19.36], [-1.56, 4.79, 19.86], [-0.88, 2.2, 19.86], [-3.13, 3.02, 21.13], [-4.2, 0.43, 21.13], [-0.88, 3.85, 22.41], [-1.56, 1.26, 22.41], [-2.45, 2.89, 22.89], [-4.88, 0.29, 22.9], [-3.98, 1.9, 23.45], [-3.31, 4.49, 23.47], [-0.75, 0.15, 24.74], [-1.82, 2.74, 24.78], [-3.29, 0.85, 26.3], [-4.52, 3.33, 26.14], [-5.01, 5.11, 26.56], [-2.58, 2.63, 26.5], [-13.7, 2.99, 28.99], [-0.96, 1.7, 27.26], [-3.55, 1.82, 29.89], [-12.84, 4.13, 6.83], [-10.51, 5.04, 8.1], [-11.18, 2.42, 8.0], [-12.2, 4.05, 8.51], [-0.01, 1.45, 8.85], [-13.74, 3.06, 9.23], [-13.0, 0.57, 9.14], [-10.56, 1.29, 10.54], [-11.51, 3.9, 10.37], [-13.08, 2.1, 11.71], [-13.79, 4.71, 11.7], [-14.64, 1.15, 12.29], [-12.21, 3.75, 12.21], [-11.33, 0.19, 12.76], [-10.64, 2.78, 12.76], [-12.89, 3.6, 14.04], [-13.96, 1.01, 14.04], [-10.64, 4.43, 15.31], [-11.33, 1.84, 15.31], [-12.21, 3.46, 15.81], [0.0, 0.87, 15.81], [-13.77, 2.49, 16.31], [-13.09, 5.08, 16.31], [-10.45, 0.72, 17.59], [-11.52, 3.31, 17.59], [-13.09, 1.55, 18.86], [-13.77, 4.14, 18.86], [0.0, 0.58, 19.36], [-12.21, 3.17, 19.36], [-11.33, 4.79, 19.86], [-10.64, 2.2, 19.86], [-12.89, 3.02, 21.13], [-13.96, 0.43, 21.13], [-10.64, 3.85, 22.41], [-11.33, 1.26, 22.41], [-12.21, 2.88, 22.9], [-14.64, 0.29, 22.91], [-13.77, 1.9, 23.47], [-13.09, 4.49, 23.47], [-10.37, 0.24, 24.87], [-11.5, 2.72, 24.71], [-13.13, 0.79, 26.06], [-13.75, 3.42, 26.0], [-0.07, 5.08, 26.49], [-12.23, 2.46, 26.42], [-11.06, 4.52, 27.34], [-9.38, 1.55, 27.45], [-13.16, 0.36, 29.02], [-8.97, 4.44, 43.58], [-11.02, 1.86, 43.58], [-13.66, 3.16, 42.68], [-13.66, 0.57, 42.68], [-10.87, 4.45, 41.99], [-9.13, 1.86, 41.99], [-11.82, 1.86, 40.82], [-0.85, 4.45, 40.82], [-12.72, 4.45, 39.96], [-14.6, 1.86, 39.96], [-10.0, 3.16, 38.98], [-10.0, 0.56, 38.98], [-14.59, 4.45, 38.07], [-12.73, 1.86, 38.07], [-0.84, 1.86, 37.09], [-11.83, 4.45, 37.09], [-9.07, 4.45, 36.1], [-10.92, 1.86, 36.11], [-13.66, 3.16, 35.18], [-13.66, 0.57, 35.18], [-10.89, 4.46, 34.26], [-9.05, 1.85, 34.23], [-11.86, 1.86, 33.32], [-0.83, 4.45, 33.27], [-12.78, 4.45, 32.32], [-14.52, 1.86, 32.3], [-10.01, 3.16, 31.54], [-9.98, 0.55, 31.57], [-14.46, 4.48, 30.3], [-12.62, 1.9, 30.38], [-0.85, 1.91, 29.51], [-11.38, 4.49, 29.48], [-1.65, 4.44, 43.58], [-3.7, 1.86, 43.58], [-6.34, 3.16, 42.68], [-6.34, 0.57, 42.68], [-3.55, 4.45, 41.99], [-1.8, 1.86, 41.99], [-4.5, 1.86, 40.82], [-8.18, 4.45, 40.82], [-5.4, 4.45, 39.96], [-7.28, 1.86, 39.96], [-2.68, 3.16, 38.98], [-2.68, 0.56, 38.98], [-7.26, 4.45, 38.07], [-5.41, 1.86, 38.07], [-8.17, 1.86, 37.09], [-4.51, 4.45, 37.09], [-1.75, 4.45, 36.1], [-3.6, 1.86, 36.11], [-6.34, 3.16, 35.18], [-6.34, 0.57, 35.18], [-3.62, 4.46, 34.16], [-1.77, 1.88, 34.21], [-4.56, 1.88, 33.27], [-8.1, 4.44, 33.29], [-5.46, 4.46, 32.15], [-7.28, 1.86, 32.29], [-2.69, 3.18, 31.4], [-2.69, 0.6, 31.47], [-7.53, 4.49, 29.99], [-5.52, 1.85, 30.22], [-8.89, 1.86, 29.44], [-4.15, 4.56, 29.33]], "largest_force_eV_per_A": 0.057}, "notes_on_the_results": {"warnings": ["Alone, the slab of TeO₃ has states deep in its gap, as a face that isn't fully reconstructed does. Its bare levels, the dipole and the work may therefore be far from a real surface's, and so may the line-up where the crystals hardly bond.", "The Fermi level has reached r²SCAN's own conduction band, whose carriers hold it back, so the barriers are less sure. The edges are read just behind the relaxed atoms.", "A negative barrier's size isn't reliable, since the edges were corrected after the charge had settled, and the k-mesh misses the band's extremum. It means that there is little or no barrier, and that the other is about the gap.", "The joined cell has rearranged, moving an atom of O in TeO₃ by 3.5 Å, and another search could end elsewhere.", "The crystals have begun to react or mix, and the values include that. These atoms have lost at least half of their shortest bonds to their own crystal, and are bonded to the other: 5 O of TeO₃ (from Te to Nb), 1 Te of TeO₃ (from O to Sn) and 1 O of TeO₃ (from Te to Sn)."]}, "run_times": ["structure search with the learned potential PET-MAD and D3 (208 atoms): 951 s on 16 vCPUs (AMD EPYC).", "r²SCAN+rVV10 potentials and edges of a bulk crystal in our DFT code (8 atoms): 7 s on 16 vCPUs (Intel Xeon).", "HSE06 band edges of a bulk crystal in our DFT code (8 atoms): 11 s on 16 vCPUs (AMD EPYC).", "r²SCAN+rVV10 relaxation of a slab in our DFT code, 3 runs (64 to 208 atoms): 254 to 2,637 s each on 16 vCPUs (AMD EPYC, Intel Xeon).", "r²SCAN+rVV10 single point of a slab in our DFT code, 3 runs (64 to 208 atoms): 72 to 814 s each on 16 vCPUs (Intel Xeon)."]}